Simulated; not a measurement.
{"property": "nucleation of a metal on a surface: a small cluster, flat against heaped", "metal": "Ni", "atoms": 4, "substrate": "bare β-Si₃N₄(0001)", "series": ["Ni clusters on bare β-Si₃N₄(0001), by the number of atoms", "Clusters of 4 atoms on bare β-Si₃N₄(0001), by the metal", "Clusters of 4 Ni atoms, by the substrate"], "slab": "The slab was cut from the bulk crystal, with five atomic planes. Its lowest layers are held at the bulk's places, and their cut bonds are capped with H. Its top was annealed with the learned potential PET-MAD-S 1.6, and r²SCAN+rVV10 then chose among several forms. Its cell has 123 atoms. This is the cleaved face, whose threefold Si and twofold N atoms have states in the gap. The crystal's own narrow channels run straight through the slab, to its held back. So a structure in which the slab's atoms have moved far can count some of that gain as binding.", "method": "Plane-wave PAW DFT, with a dipole correction, a 2×2 k-mesh and 0.03 eV of Gaussian smearing, from which the energies are extrapolated to none. r²SCAN+rVV10 (cutoff 510 eV) chose the structures. PBEsol (510 eV) and rev-vdW-DF2 (510 eV) relaxed those again wherever they give a value, with no wider search. All are on r²SCAN+rVV10's lattice. HSE06+D3(BJ) (510 eV) gives single points on r²SCAN+rVV10's structures. In the DFT code each final energy had a search for lower electronic states with collinear spins, which doesn't try every magnetic order. There is no spin–orbit, zero-point or thermal term, and no vibrations were calculated. The free atom is in each method's lowest state, which needn't be the real atom's.", "search": "The learned potentials PET-MAD-S v1.6.0 and PET-OMat-S v1.0.0 (with D3) and a third one relaxed 450 random, grown and altered starts, and any that split or came within 4.3 Å of its periodic image was dropped. r²SCAN+rVV10 at 450 eV on a 1×1 k-mesh shifted off Γ began to relax 18 of their low structures, and went on with 6, of which 2 had the full settings. A potential also chose some of the relaxations' steps, but every structure here ends on DFT's own forces (at most 0.06 eV/Å, or 0.08 in the other relaxed methods).", "definitions": "A cluster is heaped if an atom sits on top of others, or stands over 1.2 Å above one and clearly further from the slab, so an upright one counts. Any other is called flat, and can be tilted, puckered or even three-dimensional. Either may be a saddle. One under which a bond of the slab has parted counts apart, as reacted. Reactions, alloying and defects weren't searched for. But for their difference, the energies are of the lower of flat and heaped, and a positive binding is a gain.", "known_errors": "This method missed our own marks against measurements. In r²SCAN+rVV10, dimers' binding on metals had a median error of 47% (0.09 eV; always guessing the measured median gives 34%), too strong in 6 of 14, with the right sign in 10 of 11 changes over 0.1 eV. Lone atoms' binding, nearly all on metals, had a median error of 26% (0.53 eV; always guessing the measured median gives 15%), too strong in 21 of 26, with the right sign in 48 of 62 changes over 0.1 eV. Whether the flat cluster of six is the lower gave the observed wetting in 50 of 59 pairs, and wrongly said 'wets' in 9 and 'does not wet' in 0, while guessing that metals alone are wetted gets 50. No nitride, silica or passivated face was among these. A search of twice the effort from another seed, on 25 random pairs of this sort, ended over 0.1 eV lower for 8 of 129 structures and as much higher for 1 (by at most 1.2 eV, or 11% of that one's binding against free atoms). It found 6 forms that the first hadn't, and missed 3. With a denser mesh (and a metal one layer thicker) or a wider sheet, the binding per atom of 12 clusters of four against free atoms moved by at most 0.09 eV (2%). Heaped less flat moved by at most 0.11 eV (10% of its mean size), but for one case whose new search missed the lowest heap, by 2.0 eV.", "doubts": ["Some of these results are doubtful; see the notes after them."], "note": "Its heaped form reaches 1.1 Å deeper than the flat one, into the surface or a hollow of it, and so isn't a mound on top.", "energies_eV": {"heaped less flat, for the whole cluster (positive if flat is lower)": {"r²SCAN+rVV10": 0.93, "PBEsol": 1.07, "rev-vdW-DF2": 1.1, "HSE06+D3(BJ)": 0.84}, "binding per atom, against lone adatoms": {"r²SCAN+rVV10": 0.16, "PBEsol": -0.05, "rev-vdW-DF2": 0.05, "HSE06+D3(BJ)": 0.08}, "binding of the last atom, against a lone adatom": {"r²SCAN+rVV10": 0.26, "PBEsol": 0.06, "rev-vdW-DF2": 0.06}, "energy per atom over the bulk metal": {"r²SCAN+rVV10": 0.23, "PBEsol": 0.39, "rev-vdW-DF2": 0.29}, "binding per atom, against free atoms": {"r²SCAN+rVV10": 4.62, "PBEsol": 5.07, "rev-vdW-DF2": 4.59, "HSE06+D3(BJ)": 4.04}, "binding against two clusters, of 2 and 2 atoms": {"r²SCAN+rVV10": 0.52, "PBEsol": -0.02, "rev-vdW-DF2": 0.05, "HSE06+D3(BJ)": 0.22}}, "agreement_on_the_sign": {"heaped less flat, for the whole cluster (positive if flat is lower)": "all 4 methods agree", "binding per atom, against lone adatoms": "the methods disagree"}, "structures_in_r²SCAN+rVV10": {"surface_cell_ang": [[13.16, 0.0], [-6.58, 11.4]], "flat": {"shape": "planar", "raised_atoms": 0, "distances_between_neighbours_ang": [2.38, 2.41, 2.43, 2.43], "each_atom's_nearest_in_the_slab_ang": ["N 1.91", "N 1.88", "N 1.88", "N 1.99, N 2.06, N 2.14"], "heights_over_the_clean_slab's_highest_atom_but_H_ang": [1.03, 1.03, 1.01, 0.26], "largest_move_of_a_slab_atom_but_H_ang": 0.44, "bader_charge_e": 1.21, "atoms'_Hirshfeld_moments_muB": [1.1, 1.4, 1.3, -0.5], "moment_of_the_cell_muB": 4.0, "highest_filled_and_lowest_empty_level_on_the_mesh_from_the_vacuum_eV": [-5.14, -4.35], "binding_within_the_cluster_lifted_off_and_frozen_eV": 6.17, "binding_of_that_frozen_cluster_to_the_slab_eV": 12.3, "distance_to_its_periodic_image_ang": 8.8, "atoms_from_its_middle_ang": ["Ni -0.30 -0.37 0.19", "Ni 1.72 0.94 0.20", "Ni -0.47 2.00 0.18", "Ni -0.95 -2.58 -0.57"], "nearest_slab_atoms_ang": ["N 0.02 3.27 -1.11", "N 2.48 -0.19 -1.10", "N -1.67 -0.72 -1.08", "N -0.02 -4.27 -1.03", "N -1.91 -3.01 -2.44", "Si 1.67 2.89 -1.02", "Si 1.33 -1.45 -1.03", "Si -2.18 0.95 -0.97", "Si -1.20 -1.40 -2.60", "Si -0.91 -4.44 -2.50", "N 0.52 -1.57 -2.60", "Si -0.92 3.25 -2.51", "Si 2.99 0.62 -2.50", "N -1.89 1.78 -2.52", "N 2.27 2.21 -2.54", "Si 1.61 -4.35 -1.27", "Si -3.67 -3.19 -2.45", "N 2.42 -2.92 -0.82"]}, "heaped": {"shape": "three-dimensional", "raised_atoms": 2, "distances_between_neighbours_ang": [2.32, 2.4, 2.46, 2.57, 2.64, 2.7], "each_atom's_nearest_in_the_slab_ang": ["N 2.14, N 2.16, N 2.17, Si 2.37", "N 1.89", "N 1.94", "N 1.93"], "heights_over_the_clean_slab's_highest_atom_but_H_ang": [-0.83, 1.02, 1.1, 1.12], "largest_move_of_a_slab_atom_but_H_ang": 0.47, "bader_charge_e": 1.27, "atoms'_Hirshfeld_moments_muB": [1.2, 1.3, 1.3, 1.3], "moment_of_the_cell_muB": 6.0, "highest_filled_and_lowest_empty_level_on_the_mesh_from_the_vacuum_eV": [-5.32, -4.44], "binding_within_the_cluster_lifted_off_and_frozen_eV": 6.75, "binding_of_that_frozen_cluster_to_the_slab_eV": 10.79, "distance_to_its_periodic_image_ang": 10.7, "atoms_from_its_middle_ang": ["Ni 0.01 -0.29 -1.43", "Ni -0.79 1.32 0.42", "Ni 1.40 0.34 0.50", "Ni -0.62 -1.37 0.52"], "nearest_slab_atoms_ang": ["N -0.26 2.57 -0.89", "N -1.88 -1.22 -0.93", "N 2.03 -0.83 -0.91", "N 0.19 -2.24 -2.30", "Si 1.08 -2.26 -0.69", "Si 1.40 2.24 -0.77", "Si -2.53 0.36 -0.76", "Si -1.58 -2.16 -2.31", "N -2.20 1.15 -2.32", "N 1.95 1.51 -2.31", "Si 2.71 -0.06 -2.29", "Si -1.21 2.59 -2.30", "N -1.98 -1.27 -3.76", "N 2.17 -0.88 -3.76", "Si 1.15 -2.27 -3.76"]}}, "states_in_HSE06+D3(BJ)": {"flat": {"moment_of_the_cell_muB": 4.0, "highest_filled_and_lowest_empty_level_on_the_mesh_from_the_vacuum_eV": [-5.58, -3.77]}, "heaped": {"moment_of_the_cell_muB": 6.0, "highest_filled_and_lowest_empty_level_on_the_mesh_from_the_vacuum_eV": [-5.71, -3.85]}, "clean slab": {"band_edges_from_the_vacuum_on_a_3x3_mesh_through_Gamma_eV": [-6.75, -3.02]}, "D3's_part_of_heaped_less_flat_which_can_jump_with_coordination_eV": -0.11}, "lone_adatom": {"binding_against_the_free_atom_eV": {"r²SCAN+rVV10": 4.46, "PBEsol": 5.12, "rev-vdW-DF2": 4.53, "HSE06+D3(BJ)": 3.96}, "in_r²SCAN+rVV10": {"each_atom's_nearest_in_the_slab_ang": ["N 1.93, N 1.94"], "heights_over_the_clean_slab's_highest_atom_but_H_ang": [0.25], "largest_move_of_a_slab_atom_but_H_ang": 0.36, "bader_charge_e": 0.6, "atoms'_Hirshfeld_moments_muB": [0.9], "moment_of_the_cell_muB": 0.0, "highest_filled_and_lowest_empty_level_on_the_mesh_from_the_vacuum_eV": [-5.32, -4.25]}}, "free_atom's_unpaired_electrons": {"r²SCAN+rVV10": 2.0, "PBEsol": 2.0, "rev-vdW-DF2": 2.0, "HSE06+D3(BJ)": 2.0}, "bulk_metal_cohesive_energy_eV": {"r²SCAN+rVV10": 4.85, "PBEsol": 5.46, "rev-vdW-DF2": 4.88}, "clean_slab_in_r²SCAN+rVV10": {"band_edges_from_the_vacuum_on_a_3x3_mesh_through_Gamma_eV": [-6.19, -3.34]}, "other_runs": "Those of the lone adatom, the clean slab and the other references are in this pair's record of two atoms, and each smaller cluster's in its own.", "notes_on_the_results": {"doubts": ["An atom of the heaped cluster lies 0.8 Å below the slab's highest atom but H, and so in the surface or a hollow of it.", "The program questioned the state or energy of the flat cluster in HSE06+D3(BJ) (dispersion_reference_change), the heaped cluster in HSE06+D3(BJ) (dispersion_reference_change) and the free atom in rev-vdW-DF2 (unconfirmed_state)."]}, "run_times": ["relaxations with a learned potential, and not DFT, 5 runs (127 atoms): 1 to 21 s each on one shared H100.", "search for a cluster's structures on the learned potential PET-MAD-S v1.6.0 (127 atoms): 1,029 s on 8 vCPUs (AMD EPYC).", "search for a cluster's structures on the learned potential PET-OMat-S v1.0.0 (127 atoms): 602 s on 8 vCPUs (AMD EPYC).", "r²SCAN+rVV10 points of a first look at a cluster, in the DFT code, 9 runs (127 atoms): 121 to 404 s each on 8 vCPUs (AMD EPYC, Intel Xeon).", "r²SCAN+rVV10 points of a first look at a cluster (first steps chosen on PET-MAD-S v1.6.0, corrected to them), in the DFT code, 5 runs (127 atoms): 206 to 295 s each on 8 vCPUs (AMD EPYC, Intel Xeon).", "r²SCAN+rVV10 points of a first look at a cluster (first steps chosen on PET-OMat-S v1.0.0, corrected to them), in the DFT code, 4 runs (127 atoms): 155 to 495 s each on 8 vCPUs (AMD EPYC, Intel Xeon).", "r²SCAN+rVV10 points that relax a cluster (first steps chosen on PET-MAD-S v1.6.0, corrected to them), in the DFT code (127 atoms): 166 s on 8 vCPUs (AMD EPYC).", "r²SCAN+rVV10 points that relax a cluster, in the DFT code, 3 runs (127 atoms): 203 to 2,121 s each on 8 vCPUs (AMD EPYC, Intel Xeon).", "r²SCAN+rVV10 points that relax a cluster (first steps chosen on PET-OMat-S v1.0.0, corrected to them), in the DFT code, 2 runs (127 atoms): 370 to 675 s each on 8 vCPUs (AMD EPYC, Intel Xeon).", "r²SCAN+rVV10 points that relax a cluster, with the search for lower states, in the DFT code, 2 runs (127 atoms): 1,336 to 1,365 s each on 16 vCPUs (Intel Xeon).", "PBEsol points that relax a cluster, with the search for lower states, in the DFT code, 3 runs (127 atoms): 411 to 760 s each on 16 vCPUs (AMD EPYC, Intel Xeon, Intel Xeon 6975P-C).", "rev-vdW-DF2 points that relax a cluster, with the search for lower states, in the DFT code, 3 runs (127 atoms): 644 to 1,868 s each on 16 vCPUs (AMD EPYC 9755, Intel Xeon, Intel Xeon 6975P-C).", "HSE06+D3(BJ) single point of a cluster on its slab, with the search for lower states, in the DFT code, 2 runs (127 atoms): 3,833 to 7,057 s each on 32 vCPUs (AMD EPYC 9755, Intel Xeon).", "r²SCAN+rVV10 single points of a cluster lifted off its slab, with the search for lower states, in the DFT code, 2 runs (4 atoms): 781 to 858 s each on 8 vCPUs (AMD EPYC 9755)."]}